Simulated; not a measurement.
{"formula": "Ba5Ta2O9(O2)", "space_group": "C2/c", "property": "band gap", "method": {"name": "HSE06, without phonons or spin–orbit coupling, but for the values that name the coupling", "program": "dft"}, "notes": ["HSE06's band edges were sought on its k-mesh, at points where the ground state's bands lie at or near their edges, and where its own levels pointed to a narrower gap. So a place that symmetry doesn't fix is usually taken from those bands, and is only rough.", "The change that spin–orbit coupling makes to the gap is from HSE06 made self-consistent with it.", "Coordinates of k are in the reciprocal axes of the conventional cell."], "structure": {"cell": {"a": 6.081, "b": 10.473, "c": 18.379, "beta": 91.6}, "sites": [["Ba", "4e", 0, 0.1628, 0.25], ["Ba", "8f", 0.0013, 0.4992, 0.3615], ["Ba", "8f", 0.0102, 0.1641, 0.4771], ["Ta", "8f", 0.0086, 0.1674, 0.6702], ["O", "4e", 0, 0.6859, 0.25], ["O", "8f", 0.0271, 0.0067, 0.6234], ["O", "8f", 0.1055, 0.4635, 0.5008], ["O", "8f", 0.2069, 0.2438, 0.8925], ["O", "8f", 0.2187, 0.0972, 0.757], ["O", "8f", 0.2403, 0.256, 0.3722]], "relaxed_in": "r²SCAN", "starting_structure": "a guess, made by putting other elements into another crystal's structure, and relaxing or resizing it with learned potentials"}, "values": {"band_gap_eV": 4.65, "gap_type": "indirect, but nearly direct", "valence_top_at": "Γ", "conduction_bottom_at": "near k = (0.14, 0, −0.07)", "least_direct_gap_eV": 4.67, "least_direct_gap_at": "Γ", "band_gap_with_spin_orbit_eV": 4.63, "least_direct_gap_with_spin_orbit_eV": 4.64}, "ground_state": {"method": "r²SCAN", "program": "dft", "energy_above_hull_meV_per_atom": 0, "band_gap_eV": 3.54, "band_gap_with_spin_orbit_eV": 3.52, "magnetic_order": "none"}, "notes_on_the_results": {"notes": ["At their nearest, the two edges' k-points lie 0.15 Å⁻¹ apart."], "on_the_method": {"known_error": "In our tests on 35 oxides of early transition metals to which it gave over 4 eV, HSE06's gap was always wider than the measured one, mostly an edge of absorption, by 1.0 eV on average."}}, "run_times": {"this_property": ["HSE06 single point with band energies, 2 runs (36 atoms, 9 k-points): 28 s (bands at 2 k-points) and 36 s (bands at 3 k-points) on 16 vCPUs (AMD EPYC).", "HSE06+SOC single point with band energies (36 atoms, 9 k-points, bands at 2 k-points): 2.8 min on 32 vCPUs (AMD EPYC).", "Together these used 1.8 vCPU-hours."]}}